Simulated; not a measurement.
{"film": "amorphous Ga–Zn oxide (Ga:Zn = 5:1)", "defect": "a doubly ionised oxygen vacancy", "series": "Oxygen vacancies in whole cells of amorphous In–Ga–Zn oxides, from film to film", "method": "Plane-wave PAW DFT in our DFT code, at the one k-point (¼, ¼, ¼) and at the film's own fixed lattice. r²SCAN found the structures, with the middle of a smooth cutoff at 330 eV in the searches and then at 540 eV. HSE06, DD-PBE0 and HISS are single points at those structures, at 510 eV. DD-PBE0 has 1/ε∞ = 0.309 of exact exchange, by the film's calculated ε∞, and HISS is a double range-separated hybrid. An even number of electrons was relaxed without spin, and then tested for a lower magnetic state in r²SCAN, but not in the hybrids. \"HSE06, relaxed\" has each structure converged again in HSE06. The search alone was at the k-point (½, ½, ½). A site is named by the metals about its O in the perfect film. A vacancy's site is the O's place that is left over when all O are matched to those by the least movement. The vacancy was relaxed at every O, and again with each near O halfway into it. Further starts came from a learned potential, which relaxed nine hard shakes at every O, and annealed the 16 lowest sites for 16 ps at up to 900 K. The neutral vacancy was relaxed at every O and about the lowest ionised forms, with metals drawn together, but had no anneal of its own, which may raise the level. A neutral form counts only if it keeps its electrons, though one that gives them to the conduction band may lie lower. A minimum or a hop wasn't kept if its atoms that move over 0.5 Å (16 or more, for a neutral form) form a chain across the cell, and so join their own images. A glass can relax for good when it's disturbed. So at low or limiting minima the defect was undone and the film relaxed, and any gain of over 0.05 eV was added back there, and at each minimum that is nearer to that film than to the first. That test can miss a gain, so a low site may still owe some of its depth to one. It can also find a gain that a form hadn't taken, which puts that form too high. A vacancy's O was put back in its own place and in other holes, 24 of them for the lowest sites. Hops between those minima were then tried in rounds, the likeliest to carry the flow first, by nudged elastic bands, and each saddle was converged and relaxed down both sides. It gets the lesser of their gains, and lies no lower than either. A converged elastic band also joins its own ends, at its top, and a low one that failed to was run longer, with twice the images. A band can step over a narrow saddle or a gain, or pass through a minimum or a hop that spans the cell, and so may join its ends too low. A minimum's chain across the cell was counted from the first film. But once the search had ended, up to two refused minima of charge +2 were tested further, if they lay over 0.05 eV under the lowest and had no chain as counted from a film that had relaxed for good. Each was kept if it stayed that low after more tests for a gain, and also after allowing for its change against plain vacancies in a cell four times as large. A gain that those tests found was also added back at any kept minimum that is nearer to its film than to every earlier one. The long-range barrier is the top of the lowest way that was found from a site to its own periodic image, over the cell's lowest site, without the zero-point energy. The diffusivity D is that of one defect in equilibrium on the whole periodic network, as the mean of three axes. The search aims at the lowest way in any direction, so D is often that of one channel, which repeats from cell to cell. Rates are from harmonic transition-state theory with quantum modes and no thermal expansion, times Skodje and Truhlar's tunnelling factor for a parabolic barrier. A prefactor is one saddle's rate divided by exp(−barrier/kT), so it includes the zero-point energy, which the barrier leaves out. Every method's rate has r²SCAN's prefactor, in which any other mode within 15 cm⁻¹ of zero counts as 15. The modes are the whole cell's, at the search's settings. A site's share of the time includes its vibrations' free energy, and a rate from the lowest site counts only for that site's share. Only the sites and saddles that matter most were converged at 540 eV, and have their own hybrids and modes. The rest keep the search's energies, moved as those moved on average, though a hybrid can reorder them by a few tenths of an eV. A linear fit of ours, of the hybrids' energies to interatomic distances, then picked any further minima of charge +2 that a hybrid might put under the lowest, and up to three of those were converged too. One was passed over if it lay in another relaxed film, or if its own or a neighbour's undoing showed a gain in r²SCAN, or by that fit one of over half its depth in a hybrid. No value is the fit's. It also picked saddles to converge, where their assumed heights made a hybrid's way across seem too low or too high. A step's free energy is never taken as lower than that of either end. Where unconverged minima more than halved D in that way, the weightiest were converged too. A missed hop would make D too low, and a missed deeper site too high. A real film also has rarer and deeper sites than one cell, and other defects that trap, so fewer defects should move more slowly there. A formation energy has the Fermi level at the same method's conduction edge, with the atoms at rest, counts O from ½O₂ and H from ½H₂, and has Kumagai and Oba's correction for a charge's images, as the mean over the cell's converged structures at that charge. The level is the Fermi level at which the lowest forms that were found at the two charges tie, wherever they lie in the cell. It's counted from that edge, so one in the gap is negative. D is the vacancy's, as the net flow of O that it carries, and not a tracer's. D at the edge is for the Fermi level at the conduction edge, if the ionised vacancy freely becomes the cell's lowest neutral one, which is assumed not to move. That one's hops would raise it, and a lower neutral form would lower it. It leaves out the charge +1, and the change in vibrations between those two. In, Ga and Zn count as bonded to O within 2.65, 2.35 and 2.5 Å, and to H within 2.45, 2.2 and 2.25. A bond to O is broken or made if it passes that by 0.15 Å on both sides.", "film's_making": "The film is modelled by 8 cubic, periodic and stoichiometric cells of 174 atoms, with no surface and no hydrogen of their own. A learned potential cooled each from a melt, at 10 K/ps from 1,900 to 700 K, at no pressure. r²SCAN relaxed the cells to zero pressure, though a cube keeps a shear stress of about 1 GPa, and aged them: it put a vacancy (neutral, and +2) or a proton at each O, or a hydride beside each metal atom, relaxed, undid that and relaxed again, and kept any form that was over 0.04 eV lower with no O–O or metal–metal bond. A wider search can still find lower ones. A sputtered or ALD film isn't made so, and its structure may differ.", "known_errors": "An ionised vacancy's change fills much of so small a cell, so one cell's figures are rough. In six cells of different compositions, r²SCAN's search went on with more starts at every O, about 65% more hops and a longer anneal at 1,000 K. That found a lower way across in three, by 0.10 to 0.32 eV, and moved the barrier by 0.13 eV (root mean square; 9%) and D at 300 °C by 0.9 of a decade. In 12 cells the lowest site and the two weightiest saddles were converged again in a cell eight times as large, in r²SCAN at the lower cutoff and with no new search. The heights of 19 saddles moved by 0.27 eV (root mean square; 19% of the mean barrier), and by up to 0.8, while 5 didn't converge. None of those cells was of lowered density. A minimum that is nearer to several relaxed films than to the first takes the greatest of their gains, which may be too much. At the search's own sites every method takes r²SCAN's gain, which the lowest has in about a third of the cells. Some of a site's depth in a hybrid may be a gain of the film's that r²SCAN lacks. The remaining tests were of single hops in such films. At the full cutoff and with opposite finite differences, 12 hops' r²SCAN prefactors moved by 0.08 of a decade (root mean square; 20%), but the harmonic approximation itself wasn't tested. At the same structures, 31 r²SCAN barriers differed in VASP by 0.05 eV (root mean square; 6%). Against the RPA at the same structures, 36 barriers of defects with H were on average 12% lower in r²SCAN, and 7 to 8% in HSE06 and DD-PBE0, while HISS's scattered by 12%. For 24 of bare vacancies, the root mean square difference was 5% in HSE06 and DD-PBE0, 10% in r²SCAN and 14% in HISS.", "lab_check": "We found no measured barrier or rate that is known to be this defect's, so these values are unchecked. Models of films' anneals and transistors' drift that were built on like calculations have missed their tests against measurements.", "cell": {"name": "cell 2", "atoms": "Ga60 Zn12 O102", "side_Å": 12.89, "film's_density_g/cm³": 5.2, "defects_per_cm³": "5e+20"}, "search": "782 relaxations and 630 tried hops gave 635 minima and 338 saddles that were kept. Of those, 3 sites and 10 tops were converged at 540 eV and kept, which in r²SCAN at 300 °C have 98% of the defect's time and 54% of the resistance. The main ones are given.", "lowest_sites": [{"site": "O 145 (Ga2Zn)", "film's_change": {"furthest_move": "O by 1.35 Å", "move_over_0.5_Å": "15 O, 3 Ga and 4 Zn", "bonds_broken": "6 Ga–O and 6 Zn–O", "bonds_made": "4 Ga–O and 5 Zn–O"}, "over_the_lowest_eV": {"r²SCAN": 0.0, "HSE06": 0.0, "DD-PBE0": 0.0, "HISS": 0.0, "HSE06, relaxed": 0.0}, "share_of_the_defect's_time_in_r²SCAN": {"100 °C": "45%", "400 °C": "15%"}}, {"site": "O 101 (Ga3)", "film's_change": {"furthest_move": "O by 1.19 Å", "move_over_0.5_Å": "5 O, 1 Ga and 1 Zn", "bonds_broken": "5 Ga–O and 1 Zn–O", "bonds_made": "5 Ga–O and 1 Zn–O"}, "over_the_lowest_eV": {"r²SCAN": 0.12, "HSE06": 0.22, "DD-PBE0": 0.26, "HISS": 0.41}, "share_of_the_defect's_time_in_r²SCAN": {"100 °C": "30%", "400 °C": "34%"}}, {"site": "O 165 (Ga3)", "film's_change": {"furthest_move": "Zn by 1.54 Å", "move_over_0.5_Å": "1 Zn, 3 Ga and 8 O", "bonds_broken": "6 Ga–O and 1 Zn–O", "bonds_made": "5 Ga–O and 1 Zn–O"}, "over_the_lowest_eV": {"r²SCAN": 0.15, "HSE06": 0.22, "DD-PBE0": 0.26, "HISS": 0.4, "HSE06, relaxed": 0.2}, "share_of_the_defect's_time_in_r²SCAN": {"100 °C": "25%", "400 °C": "48%"}, "notes": ["Here or in a minimum beside it the film itself has relaxed for good, for which 0.25 eV, from the search, was added to every method's energy."]}], "lowest_way_across_in_r²SCAN": {"steps": 16, "sites": "O 145 (Ga2Zn), O 170 (Ga3), O 137 (Ga3), O 156 (Ga3), O 101 (Ga3), O 165 (Ga3), O 133 (Ga4), O 98 (Ga4), O 145 (Ga2Zn)"}, "limiting_steps": [{"step": "O moves into the vacancy", "top": "a saddle", "sites": ["Ga3", "Ga3"], "O_moves_Å": 1.51, "film's_change": {"furthest_move": "O by 1.51 Å", "move_over_0.5_Å": "3 O, 1 Ga and 1 Zn", "bonds_broken": "1 Ga–O and 1 Zn–O", "bonds_made": "2 Ga–O"}, "moving_O's_metals": "Ga at 1.78 Å (4 O), Ga at 1.80 Å (4 O)", "atoms_within_3.5_Å_of_the_moving_O_xyz": "O 0.00 0.00 0.00; Ga -1.69 0.45 0.35; Ga 0.43 -1.56 -0.80; Ga -0.10 -0.99 2.49; O -1.69 -0.31 2.14; O 2.35 1.00 -1.04; O 2.17 -1.84 -0.30; O -0.60 -2.93 -0.04; O -2.88 -0.82 -0.38; Zn 2.35 1.87 0.80; O -2.07 2.08 1.10; O 0.29 -1.76 -2.67; O 0.92 3.10 1.03; Ga 3.36 -0.40 -0.48; O 0.78 -2.53 2.20", "imaginary_wavenumber_cm⁻¹": 134, "over_the_lowest_site_eV": {"r²SCAN": 1.51, "HSE06": 1.58, "DD-PBE0": 1.68, "HISS": 1.95, "HSE06, relaxed": 1.58}, "prefactor_from_r²SCAN's_lowest_site_THz": {"100 °C": 23.0, "200 °C": 17.0, "300 °C": 15.0, "400 °C": 14.0}, "share_of_the_network's_resistance_in_r²SCAN": {"100 °C": "14%", "400 °C": "5%"}}, {"step": "the film rearranges about the defect", "top": "a saddle", "sites": ["Ga3", "Ga3"], "O_moves_Å": 1.42, "film's_change": {"furthest_move": "O by 1.42 Å", "move_over_0.5_Å": "4 O, 1 Ga and 1 Zn", "bonds_broken": "5 Ga–O", "bonds_made": "3 Ga–O and 1 Zn–O"}, "moving_O's_metals": "Ga at 1.79 Å (4 O), Ga at 1.80 Å (5 O)", "atoms_within_3.5_Å_of_the_moving_O_xyz": "O 0.00 0.00 0.00; Ga 0.49 -1.60 -0.64; Ga -1.68 0.62 0.17; O 2.46 0.92 -0.83; O -1.61 -0.36 2.21; Ga -0.05 -1.04 2.58; O 2.23 -1.90 -0.08; O -2.82 -0.89 -0.25; O -0.50 -2.99 0.15; O -2.09 1.84 -1.48; O -2.02 2.06 1.30; O 0.38 -1.90 -2.51; Zn 2.44 1.79 1.01; O 1.01 3.01 1.22", "imaginary_wavenumber_cm⁻¹": 131, "over_the_lowest_site_eV": {"r²SCAN": 1.57, "HSE06": 1.66, "DD-PBE0": 1.76, "HISS": 2.0, "HSE06, relaxed": 1.66}, "prefactor_from_r²SCAN's_lowest_site_THz": {"100 °C": 130.0, "200 °C": 92.0, "300 °C": 78.0, "400 °C": 70.0}, "share_of_the_network's_resistance_in_r²SCAN": {"100 °C": "14%", "400 °C": "10%"}}, {"step": "O moves into the vacancy", "top": "a saddle", "sites": ["Ga4", "Ga2Zn"], "O_moves_Å": 2.22, "film's_change": {"furthest_move": "O by 2.22 Å", "move_over_0.5_Å": "5 O, 1 Zn and 1 Ga", "bonds_broken": "3 Ga–O and 1 Zn–O", "bonds_made": "5 Ga–O and 1 Zn–O"}, "moving_O's_metals": "Ga at 1.80 Å (5 O), Ga at 1.98 Å (5 O)", "atoms_within_3.5_Å_of_the_moving_O_xyz": "O 0.00 0.00 0.00; Ga -0.43 1.61 -0.68; Ga 1.95 0.21 0.21; O 2.03 -1.64 0.05; Ga -2.17 -0.80 -1.22; O 1.45 2.16 0.20; O -1.81 0.90 -1.87; Zn 0.64 -2.61 -0.85; O -0.89 -1.88 -1.99; O -2.02 0.28 2.05; O -1.33 2.81 0.52; O -2.56 -2.04 0.17; Ga -2.23 -1.59 1.89; Ga -0.61 -0.02 3.27; O 2.92 0.74 -1.41; O 0.84 1.01 3.07; O 0.24 2.59 -2.11; Zn 0.87 2.59 1.94; O -0.67 -1.80 2.83", "imaginary_wavenumber_cm⁻¹": 75, "over_the_lowest_site_eV": {"r²SCAN": 1.62, "HSE06": 1.77, "DD-PBE0": 1.9, "HISS": 2.15, "HSE06, relaxed": 1.77}, "prefactor_from_r²SCAN's_lowest_site_THz": {"100 °C": 630.0, "200 °C": 390.0, "300 °C": 300.0, "400 °C": 260.0}, "share_of_the_network's_resistance_in_r²SCAN": {"100 °C": "12%", "400 °C": "5%"}, "sets_the_barrier_in": ["r²SCAN"]}, {"step": "the film rearranges about the defect", "top": "a saddle", "sites": ["GaZn2", "Ga3"], "O_moves_Å": 1.23, "film's_change": {"furthest_move": "Ga by 1.28 Å", "move_over_0.5_Å": "2 Ga, 3 O and 1 Zn", "bonds_broken": "2 Ga–O and 2 Zn–O", "bonds_made": "2 Ga–O and 1 Zn–O"}, "moving_O's_metals": "Ga at 1.87 Å (4 O), Zn at 1.98 Å (4 O), Ga at 2.05 Å (4 O), Zn at 2.30 Å (4 O)", "atoms_within_3.5_Å_of_the_moving_O_xyz": "O 0.00 0.00 0.00; Ga -0.84 -1.46 -0.81; Zn -0.99 0.63 1.60; Ga 1.02 1.42 -1.08; Zn 1.91 -0.29 1.25; O 2.33 1.29 0.22; O -0.99 -2.56 0.66; O 0.22 -1.85 -2.22; O 0.27 1.11 -2.68; O 0.47 1.78 2.44; O 0.42 3.03 -0.33; O -2.29 1.94 0.71; O -2.54 -0.58 1.94; Ga 1.54 2.77 1.22; O -2.62 -1.87 -1.36", "imaginary_wavenumber_cm⁻¹": 59, "over_the_lowest_site_eV": {"r²SCAN": 1.63, "HSE06": 1.76, "DD-PBE0": 1.84, "HISS": 2.08, "HSE06, relaxed": 1.76}, "prefactor_from_r²SCAN's_lowest_site_THz": {"100 °C": 76.0, "200 °C": 57.0, "300 °C": 48.0, "400 °C": 44.0}, "share_of_the_network's_resistance_in_r²SCAN": {"100 °C": "1%", "400 °C": "1%"}, "sets_the_barrier_in": ["HSE06", "DD-PBE0", "HISS", "HSE06, relaxed"]}], "long-range_barrier_eV": {"r²SCAN": 1.62, "HSE06": 1.76, "DD-PBE0": 1.84, "HISS": 2.08, "HSE06, relaxed": 1.76}, "its_range_across_methods": {"eV": 0.46, "percent_of_their_mean": 25}, "that_barrier_plus_the_lowest_site's_formation_energy_eV": {"r²SCAN": 4.87, "HSE06": 5.24, "DD-PBE0": 6.39, "HISS": 6.24, "HSE06, relaxed": 5.29}, "plainly_relaxed_vacancies_over_the_lowest_site_in_r²SCAN_eV": {"least": 0.32, "median": 1.89}, "level_(+2/0)_between_the_lowest_forms,_from_the_conduction_edge_eV": {"r²SCAN": -0.07, "HSE06": -0.28, "DD-PBE0": -0.79, "HISS": -0.53, "HSE06, relaxed": -0.31}, "diffusivity": {"100 °C": {"log10_of_D_in_cm²/s": {"r²SCAN": -21.4, "HSE06": -23.0, "DD-PBE0": -24.6, "HISS": -27.9, "HSE06, relaxed": -23.4}, "range_in_decades": 6.5, "log10_of_D_at_the_edge": {"r²SCAN": -22.9, "HSE06": -30.7, "DD-PBE0": -45.9, "HISS": -42.2, "HSE06, relaxed": -31.3}}, "200 °C": {"log10_of_D_in_cm²/s": {"r²SCAN": -17.2, "HSE06": -18.3, "DD-PBE0": -19.4, "HISS": -22.1, "HSE06, relaxed": -18.7}, "range_in_decades": 4.8, "log10_of_D_at_the_edge": {"r²SCAN": -18.2, "HSE06": -24.2, "DD-PBE0": -36.2, "HISS": -33.3, "HSE06, relaxed": -24.7}}, "300 °C": {"log10_of_D_in_cm²/s": {"r²SCAN": -14.5, "HSE06": -15.3, "DD-PBE0": -16.1, "HISS": -18.2, "HSE06, relaxed": -15.7}, "range_in_decades": 3.7}, "400 °C": {"log10_of_D_in_cm²/s": {"r²SCAN": -12.6, "HSE06": -13.2, "DD-PBE0": -13.8, "HISS": -15.5, "HSE06, relaxed": -13.6}, "range_in_decades": 2.9, "log10_of_D_at_the_edge": {"r²SCAN": -13.0, "HSE06": -17.1, "DD-PBE0": -25.4, "HISS": -23.4, "HSE06, relaxed": -17.4}}}, "Arrhenius_fit_of_D": {"activation_energy_eV": {"r²SCAN": 1.46, "HSE06": 1.63, "DD-PBE0": 1.78, "HISS": 2.06, "HSE06, relaxed": 1.63}, "log10_of_D0_in_cm²/s": {"r²SCAN": -1.7, "HSE06": -0.9, "DD-PBE0": -0.4, "HISS": -0.1, "HSE06, relaxed": -1.3}}, "notes": ["The defect was undone at 56 minima of charge +2, and gains of up to 0.51 eV were added back at 37 of all 635."], "run_times": ["rough r²SCAN relaxations of a search, in our DFT code, 197 runs (174 atoms): 55 to 2,405 s each on 4 vCPUs (AMD EPYC, Intel Xeon).", "rough r²SCAN searches for saddles, from guesses or nudged elastic bands, with their descents, in our DFT code, 554 runs (173 atoms): 116 to 7,788 s each on 4 vCPUs (AMD EPYC, Intel Xeon).", "rough r²SCAN nudged elastic bands with twice the images, and their saddles and descents, in our DFT code (173 atoms): 2,304 s on 8 vCPUs (Intel Xeon).", "rough r²SCAN relaxations of a search, in our DFT code, 6 runs (174 atoms): 311 to 555 s each on 8 vCPUs (AMD EPYC 9755).", "r²SCAN relaxation and single point, in our DFT code, 3 runs (173 atoms): 312 to 618 s each on 8 vCPUs (Intel Xeon).", "single points in HSE06, DD-PBE0, HISS, with the search for lower states, in our DFT code, 13 runs (173 atoms): 39 to 67 s each on one H100.", "HSE06 relaxation and single point, in our DFT code, 3 runs (173 atoms): 23 to 46 s each on one H100.", "the whole cell's rough r²SCAN force constants, by finite differences, in our DFT code, 13 runs (173 atoms): 119 to 198 s each on one H100.", "r²SCAN saddle search and single point, in our DFT code, 10 runs (173 atoms): 209 to 753 s each on 8 vCPUs (AMD EPYC, Intel Xeon).", "HSE06 saddle search and single point, in our DFT code, 10 runs (173 atoms): 26 to 52 s each on one H100.", "the molecule O₂ in each method, in our DFT code (2 atoms): 44 s on one H200."]}